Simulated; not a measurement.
{"formula": "La2AgIn3", "space_group": "Cm", "property": "magnetic ground state among collinear orders", "method": {"name": "r²SCAN", "program": "dft", "known_error": "On metals with no moment on V to Ni or in an f shell in our tests, it told rightly whether a magnet has a net moment or is an antiferromagnet in 4 of 7, gave moments to 7 of 18 that have no magnetic order, and made weak magnets' moments several times too large. Its competing phases and elements may have used any of our builds. Put on one zero, their energies agreed within 0.13 meV per atom in nine of ten, but about one magnetic run in fifty ended in another state."}, "notes": ["The moments are spins alone, and a site's is that within a sphere whose radius is about 0.4 of its atom's shortest bond.", "A label such as La1 counts that element's sites, in the structure's order.", "The polarisation is averaged over about 0.1 eV."], "caution": "Some of these results are doubtful; see the notes after them.", "structure": {"cell": {"a": 11.465, "b": 4.96, "c": 7.9, "beta": 132.88}, "sites": [["La", "2a", 0, 0, 0], ["La", "2a", 0.0644, 0, 0.5686], ["Ag", "2a", 0.3602, 0, 0.5561], ["In", "2a", 0.3687, 0, 0.174], ["In", "2a", 0.6844, 0, 0.9737], ["In", "2a", 0.7004, 0, 0.4032]], "relaxed_in": "r²SCAN", "starting_structure": "a guess, made by putting other elements into another crystal's structure, and relaxing or resizing it with learned potentials"}, "values": {"magnetic_order": "ferromagnetic", "kind_of_order_is_decided_in_this_method": false, "net_moment_μB_per_formula_unit": 0.4, "magnetisation_T": 0.028, "site_moments_μB": {"La1": 0.09, "La2": 0.08}, "spin_polarisation_at_fermi_level_percent": 56, "list_of_orders": [{"order": "parallel spins", "energy_meV_per_magnetic_atom": 0}, {"order": "no moments", "energy_meV_per_magnetic_atom": 3.7}]}, "ground_state": {"method": "r²SCAN", "program": "dft", "energy_above_hull_meV_per_atom": 19}, "notes_on_the_results": {"notes": ["By their coarse meshes of k-points, the list's energies can be several meV off.", "The crystal lies 19 meV per atom above another structure of this formula, one from our own calculations in space group P3m1.", "The magnetic order is undecided, since the lowest states are too close to rank with confidence. One of them has no moments, and the values are for another. DFT often gives a metal weak moments that the real one lacks, so this one's may not be real.", "This is the lowest state found from seven collinear starts. The list's distances and energies, per La, are from rougher runs with fewer k-points, on the structure relaxed from parallel spins. With the two compared states relaxed and with the full k-points, the best other state lies 3.9 meV per La higher."]}}